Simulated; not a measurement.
{"formula": "LiAcSi", "space_group": "P6_3/mmc", "property": "orbital make-up of the electronic states", "method": {"name": "r²SCAN, with Löwdin's projections of the states", "program": "our DFT code", "known_error": "In our tests on 61 crystals, our DFT code and VASP agreed within 0.05 eV on a centre and 1 point on a share nine times in ten, but another choice of orbitals often changes a share by 10 to 60% of itself, and typically moves a centre by 0.1 eV, or by 0.3 for an early metal's d and 0.7 for a metal's p."}, "notes": ["Our DFT code projects the states on free atoms' orbitals, made orthogonal by Löwdin's method, and our own script averages over energy, so counts and shares are approximate.", "A shell's centre is the mean energy of the middle 80% of its filled states, over all its element's atoms, and its marks are the means around their 10% and 90% points. Its count includes its share of the bonds, so a formally empty shell has one too.", "Energies are from the Fermi level, and states are counted down to −12 eV, or −17 for Ac 6d and Si 3p. A shell may have gaps between its marks, so its centre is a mean and needn't be a level. Weight in a distant band can pull a mark far out, and the centre too.", "Densities of states are of both spins, and are converged to about 5%, except beside narrow peaks and in dips. Those at the Fermi level are averaged over about 0.1 eV, so beside a steep edge they take in its tail.", "The rest of the states lies in shells that aren't named, such as most elements' outer s, or in no orbital, as between the atoms. Most metals' empty p shells aren't projected on, so their neighbours' counts and shares take in part of that weight.", "The d shell of Ac is wide enough to take in part of the neighbours' states, so its weight in the filled states and at the Fermi level can be too high.", "The f shell of Ac is empty in the free atom, so its count is mixed in from other states, and its weight in the filled states and at the Fermi level depends much on the projection.", "The values leave out spin–orbit coupling."], "structure": {"cell": {"a": 4.632, "c": 8.314}, "sites": [["Li", "2c", "1/3", "2/3", 0.25], ["Ac", "2a", 0, 0, 0], ["Si", "2d", "1/3", "2/3", 0.75]], "relaxed_in": "r²SCAN", "starting_structure": "a guess, made by putting other elements into another crystal's structure, and relaxing or resizing it with learned potentials"}, "values": {"filled_shells": {"Ac 6d": {"electrons_per_atom": 2.1, "centre_eV": -2.05, "lower_mark_eV": -6.7, "upper_mark_eV": -0.6}, "Ac 5f": {"electrons_per_atom": 0.3, "centre_eV": -2.02, "lower_mark_eV": -6.6, "upper_mark_eV": -0.6}, "Si 3p": {"electrons_per_atom": 3.4, "centre_eV": -1.32, "lower_mark_eV": -2.9, "upper_mark_eV": -0.6}}, "states_at_the_fermi_level_per_eV_per_atom": 0.085, "mean_states_per_eV_per_atom_in_ranges_from_the_fermi_level": {"−1.5 to 0 eV": 0.79, "−0.3 to 0 eV": 0.077, "0 to 0.3 eV": 0.14, "0 to 1.5 eV": 0.43}, "shares_at_the_fermi_level_percent": {"Ac 6d": 61, "Si 3p": 26, "Ac 5f": 7, "the rest": 6}, "states_at_the_fermi_level_per_eV_per_atom_of_its_element": {"Ac 6d": 0.16, "Ac 5f": 0.017, "Si 3p": 0.067}}, "ground_state": {"method": "r²SCAN", "program": "our DFT code", "energy_above_hull_meV_per_atom": 0, "magnetic_order": "none"}, "notes_on_the_results": {"notes": ["Within 1.5 eV of the Fermi level the density of states, per eV and atom and averaged over about 0.1 eV, is highest (1.64) at −0.70 eV. It stays above half of that from −1.28 to −0.53 eV. Within 1.5 eV of the Fermi level it is lowest (0.065) at −0.10 eV."]}, "run_times": {"this_property": ["Our DFT code, r²SCAN single point with density of states (6 atoms, 405 k-points, 2,048-point k-mesh for the density of states): 16 s on 4 vCPUs (AMD EPYC)."]}}